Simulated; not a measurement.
{"title": "Diffusion of Cl through ordered TiAlN₂, as an interstitial", "series": ["Cl in conducting nitrides, between the sites", "Light impurities in ordered TiAlN₂, between the sites"], "method": "Plane-wave PAW DFT in VASP 6.6.1, in a neutral periodic cell of the ideal crystal, of fixed size, with no spin–orbit coupling. The supercells have no spin, though PBEsol tested the guest's main structures for a moment. The learned potentials PET-OMat-S 1.0 and PET-MAD-S 1.6 proposed structures and shaped the optimiser's steps, and give none of the values. r²SCAN relaxed them with quicker settings: a coarse 2×2×2 k-mesh, a smearing of 0.2 eV, a cutoff of 400 eV, and softer PAW datasets, some with fewer semicore shells. Those also gave the guest's force constants, by central differences with the host held still. Its final energies are single points at 500 eV, with the recommended or harder datasets, on a 5×5×5 mesh in the coarse mesh's density (Harris's energy), extrapolated from a smearing of 0.1 eV to none. For those each structure was given any symmetry that it had within 0.1 Å, and stretched to those datasets' lattice, which was relaxed at 800 eV. r²SCAN+rVV10, PBEsol and RPBE gave single points at those structures on the coarse mesh, stretched to each one's own lattice (for r²SCAN+rVV10 only to first order, by the pressure), and take r²SCAN's correction for the mesh and its force constants. Each relaxed its own gases and elements.", "search": "Between them the potentials found 47 forms and tried 256 paths. r²SCAN's runs on those that could matter numbered 63 for single points, 4 for relaxations and 4 for searches for saddles. Each new saddle that converged was followed down to its ends. Twenty random cases were searched again, harder and from another seed but with the same potentials. They gave no path that was over 0.02 eV (1%) lower. The guest may push out a host atom that stays near, but the crystal has no other defect. In a real film, grain boundaries are often much faster than the lattice.", "definitions": "A migration barrier is the highest saddle of the lowest path found on which the guest can travel without end in those directions, over its lowest form. Directions are on the conventional cell's three axes. The diffusivity is a lone interstitial's, from harmonic transition-state theory for each hop found, summed over the crystal's network of them. It counts only the guest's own vibrations, and leaves out the host's, tunnelling, recrossing, expansion, melting and changes of phase. The theory fails where a barrier is under a few kT, and an error of 0.1 eV is 0.75 decades at 400 °C. The activation energy and D₀ are those of the tangent to ln D against 1/kT. The permeability is the interstitials' steady flux times a film's thickness, with 1 bar of each named gas on one side and no guest on the other. It assumes a dilute solution, surfaces in equilibrium with the gases, and that no compound of the guest forms, so under a reactive gas it's only a coefficient, to be scaled down to the guest's real activity. A relaxation volume is the defect's swelling of the crystal at a fixed shape: the rise in the cell's pressure times its volume, over the bulk modulus for an even scaling of the perfect crystal. A free crystal's can differ much where the crystal is anisotropic or its atoms shift under pressure, and a small one even in sign. The strain energy is roughly what the even swelling would release, and hasn't been taken off.", "known_errors": "We found no sound measurement for this sort of guest and host, so these values are unchecked. In tests, a still finer mesh moved barriers by up to 0.04 eV (3%) in eight cases, harder datasets at 600 eV by up to 0.01 eV (1%) in six, and a self-consistent density by as much in five. The fine mesh's own correction can be 0.2 eV (about 10%), so the path that the coarse one chose may not be quite the lowest. The cell's size wasn't tested. Relaxation volumes come from the coarse mesh, and were up to 12% off for five interstitials, and probably about 20% for copper's vacancy, though one doubtful test gave 50%. A hop that seemed to lie well under the highest had only one single point, which can miss its top.", "doubts": ["Some of these results are doubtful; see the notes after them."], "host": {"name": "ordered TiAlN₂", "structure": "rock salt with its two metals in the γ-LiFeO₂ order, as a model of the random alloy", "space_group": "I4_1/amd (141)", "r²SCAN lattice constants, Å": [4.155, 4.155, 8.318], "r²SCAN bulk modulus, under a uniform stretch with no relaxation, GPa": 278, "supercell": "128 sites, about 12 Å or more from their images", "formation energy, eV per atom": {"r²SCAN": -1.56, "r²SCAN+rVV10": -1.63, "PBEsol": -1.52, "RPBE": -1.14}, "r²SCAN mean Bader charges, e": {"Ti": 1.82, "Al": 2.46, "N": -2.14}}, "traps": "In r²SCAN, the Al vacancy binds this guest by 1.60 eV. That vacancy isn't a plain one: when alone a host atom takes another element's site, and with the guest a host atom takes another element's site. In r²SCAN, the N vacancy binds this guest by 6.42 eV. In r²SCAN, the Ti vacancy binds this guest by 1.69 eV. That vacancy isn't a plain one: when alone a host atom takes another element's site, and with the guest a host atom takes another element's site. With vacancies in equilibrium, r²SCAN has at most about 10^-16 of the guests as interstitials at 400 °C. So a measured diffusivity would be that much lower, unless the guest moves faster with vacancies, which wasn't calculated. Such traps lower the effective diffusivity, but not the steady permeation by interstitials.", "values": {"migration barrier within the (0 0 1) plane, eV": {"static": {"r²SCAN": 3.6, "r²SCAN+rVV10": 3.64, "PBEsol": 3.44, "RPBE": 3.24}, "with zero-point energies": {"r²SCAN": 3.59, "r²SCAN+rVV10": 3.63, "PBEsol": 3.45, "RPBE": 3.23}}, "migration barrier in all three dimensions, eV": {"static": {"r²SCAN": 3.95, "r²SCAN+rVV10": 4.0, "PBEsol": 3.98, "RPBE": 3.54}, "with zero-point energies": {"r²SCAN": 3.94, "r²SCAN+rVV10": 4.0, "PBEsol": 3.98, "RPBE": 3.53}}, "agreement": "r²SCAN, r²SCAN+rVV10, PBEsol and RPBE put the lowest static barrier from 3.24 to 3.64 eV, a spread of 11% of r²SCAN's value.", "directions": "At its barrier, travel within the (0 0 1) plane is by separate channels or layers that run different ways, and one guest keeps to one of them. They meet 3.93 eV over the lowest form, in r²SCAN with the quicker settings.", "diffusivity in the fastest direction": {"direction, in r²SCAN at 400 °C": "within the (0 0 1) plane", "log₁₀ D, with D in m²/s": {"100 °C": {"r²SCAN": -55.8, "r²SCAN+rVV10": -56.4, "PBEsol": -54.6, "RPBE": -51.1}, "400 °C": {"r²SCAN": -34.3, "r²SCAN+rVV10": -34.5, "PBEsol": -33.8, "RPBE": -31.6}, "800 °C": {"r²SCAN": -24.2, "r²SCAN+rVV10": -24.4, "PBEsol": -24.1, "RPBE": -22.6}}, "activation energy at 400 °C, eV": {"r²SCAN": 3.59, "r²SCAN+rVV10": 3.62, "PBEsol": 3.47, "RPBE": 3.23}, "log₁₀ D₀ at 400 °C, with D₀ in m²/s": {"r²SCAN": -7.4, "r²SCAN+rVV10": -7.4, "PBEsol": -7.9, "RPBE": -7.4}}, "diffusivity in the slowest direction": {"direction, in r²SCAN at 400 °C": "along [0 0 1]", "log₁₀ D, with D in m²/s": {"100 °C": {"r²SCAN": -59.8, "r²SCAN+rVV10": -60.6, "PBEsol": -60.4, "RPBE": -54.4}, "400 °C": {"r²SCAN": -36.1, "r²SCAN+rVV10": -36.5, "PBEsol": -36.5, "RPBE": -33.1}, "800 °C": {"r²SCAN": -25.2, "r²SCAN+rVV10": -25.4, "PBEsol": -25.4, "RPBE": -23.3}}, "activation energy at 400 °C, eV": {"r²SCAN": 3.93, "r²SCAN+rVV10": 3.99, "PBEsol": 3.97, "RPBE": 3.52}, "log₁₀ D₀ at 400 °C, with D₀ in m²/s": {"r²SCAN": -6.7, "r²SCAN+rVV10": -6.7, "PBEsol": -6.8, "RPBE": -6.7}}, "log₁₀ of the permeability in the fastest direction, in atoms m⁻¹ s⁻¹": {"under Cl₂": {"100 °C": {"r²SCAN": -133.7, "r²SCAN+rVV10": -132.7, "PBEsol": -125.9, "RPBE": -125.1}, "400 °C": {"r²SCAN": -66.5, "r²SCAN+rVV10": -65.9, "PBEsol": -62.4, "RPBE": -61.8}, "800 °C": {"r²SCAN": -35.3, "r²SCAN+rVV10": -34.9, "PBEsol": -32.8, "RPBE": -32.3}}, "under HCl and H₂": {"100 °C": {"r²SCAN": -147.0, "r²SCAN+rVV10": -145.9, "PBEsol": -138.7, "RPBE": -137.6}, "400 °C": {"r²SCAN": -74.1, "r²SCAN+rVV10": -73.5, "PBEsol": -69.7, "RPBE": -68.9}, "800 °C": {"r²SCAN": -40.2, "r²SCAN+rVV10": -39.8, "PBEsol": -37.5, "RPBE": -36.9}}}}, "the lowest form, in r²SCAN": {"form": "The guest is on a site of N, 0.08 Å from its centre. Site with no atom of its own within 0.7 Å: N (2.9 Å from the guest). An atom of N (2.9 Å from the guest) lies off the sites, or shares one. An atom of N (2.9 Å from the guest) lies off the sites, or shares one.", "guest's nearest atoms' distances, Å": {"Al": [2.26, 2.34, 2.34], "Ti": [2.31, 2.34, 2.41], "N": [2.79, 2.79, 2.9, 2.92, 2.92]}, "guest's Bader charge, e": -1.04, "guest's Bader volume, Å³": 15.7, "quanta of the guest's vibrations, meV": [38, 42, 50], "relaxation volume, Å³": 22.2, "strain energy of the fixed cell, eV": 0.37, "atoms around the guest (x y z from it, Å)": "Al 0.00 -0.30 2.24; Ti 0.00 2.28 -0.39; Al -2.33 -0.06 -0.16; Al 2.33 -0.06 -0.16; Ti 0.00 -2.33 -0.20; Ti 0.00 -0.06 -2.41; N -2.12 -0.10 1.82; N 2.12 -0.10 1.82; N 0.00 1.51 2.48; N 2.09 2.02 -0.29; N -2.09 2.02 -0.29; N 0.00 2.51 1.55; N 2.08 -0.07 -2.12; N -2.08 -0.07 -2.12; N 0.00 -2.19 2.03; N -2.08 -2.14 -0.26; N 2.08 -2.14 -0.26; N 0.00 2.01 -2.44; N 0.00 -2.14 -2.35; Ti -1.99 2.00 1.96; Ti 1.99 2.00 1.96"}, "the highest saddle for travel within the (0 0 1) plane, in r²SCAN": {"on a hop in which": "an atom of N moves 1.58 Å and the guest moves 1.26 Å", "form": "The guest lies 0.81 Å from the nearest site, which is one of N. Site with no atom of its own within 0.7 Å: N (0.8 Å from the guest). An atom of N (2.2 Å from the guest) lies off the sites, or shares one.", "guest's nearest atoms' distances, Å": {"Al": [2.06, 2.1], "N": [2.15, 2.4, 2.54, 2.57], "Ti": [2.19, 2.61, 2.61]}, "guest's Bader charge, e": -0.94, "guest's Bader volume, Å³": 14.2, "quanta of the guest's vibrations across the path, meV": [56, 57], "relaxation volume, Å³": 27.2, "strain energy of the fixed cell, eV": 0.56, "atoms around the guest (x y z from it, Å)": "Al -0.84 0.52 -1.80; Al 1.93 0.52 0.65; N -1.45 0.95 1.28; Ti -0.54 -2.00 0.69; N 1.87 0.43 -1.44; N -0.58 -1.88 -1.61; N 1.59 -1.88 0.76; Ti -0.55 2.47 0.62; Ti 1.48 -1.64 -1.40; Ti -0.55 0.33 2.81; Al -2.85 0.13 0.56; N -0.54 2.41 -1.59; N 1.59 2.45 0.71; N -2.66 0.34 -1.37; N 1.55 0.34 2.57; N -2.62 -1.78 0.73; Ti 1.62 2.40 -1.51; N -0.54 -1.73 2.82; Ti -2.59 -1.81 -1.50"}, "the highest saddle for travel in all three dimensions, in r²SCAN": {"on a hop in which": "the guest moves 1.65 Å and an atom of N moves 1.42 Å", "form": "The guest lies 1.35 Å from the nearest site, which is one of Al. Site with no atom of its own within 0.7 Å: N (1.4 Å from the guest). An atom of N (2.2 Å from the guest) lies off the sites, or shares one.", "guest's nearest atoms' distances, Å": {"Al": [2.02, 2.39], "Ti": [2.16, 2.16], "N": [2.19, 2.22, 2.28, 2.49]}, "guest's Bader charge, e": -0.84, "guest's Bader volume, Å³": 13.5, "quanta of the guest's vibrations across the path, meV": [60, 64], "relaxation volume, Å³": 28.5, "strain energy of the fixed cell, eV": 0.61, "atoms around the guest (x y z from it, Å)": "Al 1.45 1.00 -0.98; Ti -1.11 0.67 1.74; Ti -1.12 -1.68 -0.79; N -1.57 0.92 -1.22; N 1.18 0.82 1.69; N 1.14 -1.87 -0.65; Al 1.03 -1.64 1.41; N -1.08 -1.57 1.60; N 1.06 0.58 -2.71; Ti -1.10 2.68 -0.68; N 1.06 2.74 -0.55; Al -0.94 0.56 -2.86; N -1.05 2.67 1.56; Al 1.06 2.72 1.48; Ti 1.05 -1.56 -2.69; N 3.19 0.58 -0.76; Al -3.25 0.51 -0.66; N -1.04 -1.51 -2.87; N -3.11 0.58 1.33; Ti 3.09 0.60 1.47"}, "path": {"about": "These hops can be repeated without end, with any steps between forms that differ by under 0.35 Å, which are taken to have no barrier and aren't listed. Energies here are r²SCAN's with the quicker settings, which can be 0.1 eV or more off, over form A, which is the lowest. A form with no energy wasn't fully relaxed in DFT, and its shape may be a learned potential's.", "forms": {"A": {"energy, eV": 0.0, "form": "The guest is on a site of N, 0.08 Å from its centre. Site with no atom of its own within 0.7 Å: N (2.9 Å from the guest). An atom of N (2.9 Å from the guest) lies off the sites, or shares one. An atom of N (2.9 Å from the guest) lies off the sites, or shares one.", "guest's nearest atoms' distances, Å": {"Al": [2.26, 2.34, 2.34], "Ti": [2.31, 2.34, 2.41], "N": [2.79, 2.79, 2.9, 2.92, 2.92]}}, "B": {"energy, eV": null, "form": "The guest is on a site of N, 0.15 Å from its centre. Site with no atom of its own within 0.7 Å: N (3.1 Å from the guest). An atom of N (2.3 Å from the guest) lies off the sites, or shares one. An atom of N (3.7 Å from the guest) lies off the sites, or shares one.", "guest's nearest atoms' distances, Å": {"Ti": [2.26, 2.28, 2.32], "N": [2.32, 2.86, 2.86, 2.91, 2.91, 2.91, 2.91, 2.94], "Al": [2.33, 2.33, 2.34]}}, "C": {"energy, eV": 0.02, "form": "The guest is on a site of N, 0.1 Å from its centre. Site with no atom of its own within 0.7 Å: N (2.7 Å from the guest). An atom of N (2.7 Å from the guest) lies off the sites, or shares one. An atom of N (2.8 Å from the guest) lies off the sites, or shares one.", "guest's nearest atoms' distances, Å": {"Al": [2.28, 2.37, 2.41], "Ti": [2.29, 2.29, 2.4], "N": [2.74, 2.83, 2.87, 2.93, 2.93]}}, "D": {"energy, eV": 0.13, "form": "The guest is on a site of N, 0.24 Å from its centre. Site with no atom of its own within 0.7 Å: N (3.0 Å from the guest). An atom of N (2.3 Å from the guest) lies off the sites, or shares one. An atom of N (3.7 Å from the guest) lies off the sites, or shares one.", "guest's nearest atoms' distances, Å": {"Al": [2.19, 2.32, 2.5], "Ti": [2.29, 2.3, 2.3], "N": [2.32, 2.73, 2.79, 2.84, 2.84]}}, "E": {"energy, eV": 0.2, "form": "The guest is on a site of N, 0.07 Å from its centre. Site with no atom of its own within 0.7 Å: N (3.0 Å from the guest). An atom of N (2.6 Å from the guest) lies off the sites, or shares one. An atom of N (3.4 Å from the guest) lies off the sites, or shares one.", "guest's nearest atoms' distances, Å": {"Al": [2.23, 2.26, 2.43], "Ti": [2.29, 2.31, 2.38], "N": [2.63, 2.76, 2.88, 2.88, 2.9]}}, "F": {"energy, eV": null, "form": "The guest is on a site of N, 0.06 Å from its centre. Site with no atom of its own within 0.7 Å: N (3.0 Å from the guest). An atom of N (2.7 Å from the guest) lies off the sites, or shares one. An atom of N (3.4 Å from the guest) lies off the sites, or shares one.", "guest's nearest atoms' distances, Å": {"Al": [2.24, 2.27, 2.42], "Ti": [2.29, 2.3, 2.36], "N": [2.7, 2.75, 2.83, 2.88, 2.88, 2.9]}}, "G": {"energy, eV": null, "form": "The guest is on a site of N, 0.27 Å from its centre. An atom of N (2.4 Å from the guest) lies off the sites, or shares one.", "guest's nearest atoms' distances, Å": {"Al": [2.15, 2.19, 2.61], "Ti": [2.27, 2.32, 2.39], "N": [2.39, 2.63, 2.75]}}, "H": {"energy, eV": null, "form": "The guest lies 1.5 Å from the nearest site, which is one of N.", "guest's nearest atoms' distances, Å": {"N": [2.08, 2.09, 2.36, 2.36], "Al": [2.08, 2.08], "Ti": [2.19, 2.19]}}}, "hops": [{"from": "A", "to": "B", "top, eV": null, "note": "No saddle was shown to join these forms. The path is a learned potential's or a straight one, which DFT checked only by single points."}, {"from": "B", "to": "C", "top, eV": null, "note": "No saddle was shown to join these forms. The path is a learned potential's or a straight one, which DFT checked only by single points."}, {"from": "C", "to": "D", "top, eV": null, "note": "No saddle was shown to join these forms. The path is a learned potential's or a straight one, which DFT checked only by single points."}, {"from": "D", "to": "E", "top, eV": null, "note": "No saddle was shown to join these forms. The path is a learned potential's or a straight one, which DFT checked only by single points."}, {"from": "E", "to": "F", "top, eV": null, "note": "No saddle was shown to join these forms. The path is a learned potential's or a straight one, which DFT checked only by single points."}, {"from": "F", "to": "G", "top, eV": null, "note": "No saddle was shown to join these forms. The path is a learned potential's or a straight one, which DFT checked only by single points."}, {"from": "G", "to": "H", "in which": "an atom of N moves 1.58 Å and the guest moves 1.26 Å", "top, eV": 3.58}, {"from": "H", "to": "G", "in which": "an atom of N moves 1.58 Å and the guest moves 1.26 Å", "top, eV": 3.58}, {"from": "G", "to": "F", "top, eV": null, "note": "No saddle was shown to join these forms. The path is a learned potential's or a straight one, which DFT checked only by single points."}, {"from": "F", "to": "E", "top, eV": null, "note": "No saddle was shown to join these forms. The path is a learned potential's or a straight one, which DFT checked only by single points."}, {"from": "E", "to": "D", "top, eV": null, "note": "No saddle was shown to join these forms. The path is a learned potential's or a straight one, which DFT checked only by single points."}, {"from": "D", "to": "C", "top, eV": null, "note": "No saddle was shown to join these forms. The path is a learned potential's or a straight one, which DFT checked only by single points."}, {"from": "C", "to": "B", "top, eV": null, "note": "No saddle was shown to join these forms. The path is a learned potential's or a straight one, which DFT checked only by single points."}, {"from": "B", "to": "A", "top, eV": null, "note": "No saddle was shown to join these forms. The path is a learned potential's or a straight one, which DFT checked only by single points."}]}, "notes_on_the_results": {"doubts": ["The fixed cell holds 0.37 eV of strain with the lowest interstitial, and in a larger one its energy would probably be lower by half of that or more.", "The fixed cell holds 0.56 eV of strain with the highest saddle, and in a larger one its energy would probably be lower by half of that or more.", "The fixed cell holds 0.61 eV of strain with the highest saddle of a further direction, and in a larger one its energy would probably be lower by half of that or more.", "So high a barrier has many rival paths, and may be too high."]}, "run_times": ["a perfect crystal, relaxed in r²SCAN in VASP, 4 runs (1 to 8 atoms): 50 to 2,509 s each on 32 vCPUs (AMD EPYC).", "a perfect crystal, relaxed in PBEsol in VASP, 3 runs (1 to 8 atoms): 27 to 818 s each on 32 vCPUs (AMD EPYC).", "a perfect crystal, relaxed in RPBE in VASP, 3 runs (1 to 8 atoms): 27 to 925 s each on 32 vCPUs (AMD EPYC).", "a perfect crystal, relaxed in r²SCAN+rVV10 in VASP, 3 runs (1 to 8 atoms): 52 to 1,733 s each on 32 vCPUs (AMD EPYC).", "a reference gas, relaxed in r²SCAN in VASP, with its vibrations, 4 runs (2 atoms): 197 to 351 s each on 16 vCPUs (AMD EPYC).", "a reference gas, relaxed in PBEsol in VASP, with its vibrations, 4 runs (2 atoms): 118 to 195 s each on 16 vCPUs (AMD EPYC).", "a reference gas, relaxed in RPBE in VASP, with its vibrations, 4 runs (2 atoms): 90 to 185 s each on 16 vCPUs (AMD EPYC).", "a reference gas, relaxed in r²SCAN+rVV10 in VASP, with its vibrations, 4 runs (2 atoms): 550 to 1,448 s each on 16 vCPUs (AMD EPYC).", "single points in r²SCAN and r²SCAN+rVV10 in VASP, with Bader charges by critic2, and r²SCAN's levels on the fine mesh, 7 runs (128 to 129 atoms): 3,052 to 7,644 s each on 32 vCPUs (AMD EPYC, Intel Xeon).", "a PBEsol single point in VASP, on the coarse mesh, 7 runs (128 to 129 atoms): 783 to 1,342 s each on 16 vCPUs (AMD EPYC, Intel Xeon).", "a RPBE single point in VASP, on the coarse mesh, 7 runs (128 to 129 atoms): 800 to 1,480 s each on 16 vCPUs (AMD EPYC, Intel Xeon).", "a search for forms and paths with the learned potential PET-OMat-S 1.0, which only proposes structures (129 atoms): 4,424 s on 8 vCPUs (AMD EPYC).", "a search for forms and paths with the learned potential PET-MAD-S 1.6, which only proposes structures (129 atoms): 3,997 s on 8 vCPUs (AMD EPYC).", "the choice of the next runs, with any further paths from the learned potential PET-OMat-S 1.0, 11 runs: 2 to 247 s each on 4 vCPUs (AMD EPYC, Intel Xeon).", "a r²SCAN single point in VASP, to screen a proposed structure, 63 runs (129 atoms): 383 to 1,363 s each on 16 vCPUs (AMD EPYC, Intel Xeon).", "a r²SCAN relaxation in VASP, with the guest's force constants, 4 runs (129 atoms): 1,415 to 1,877 s each on 32 vCPUs (AMD EPYC, Intel Xeon).", "a r²SCAN search for a saddle in VASP, with the guest's force constants and a descent to its ends, 4 runs (129 atoms): 3,862 to 6,270 s each on 32 vCPUs (AMD EPYC, Intel Xeon).", "PBEsol single points in VASP, with and without spin, 2 runs (129 atoms): 1,782 to 1,996 s each on 16 vCPUs (AMD EPYC, Intel Xeon)."]}